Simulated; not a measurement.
{"series": "Competing phases: perovskite SrTiO₃ with 4 M for Sr and 4 Zr for Ti in 8 formula units, with its cations in a quasi-random order, stress-free", "what_changes": "M", "about": "These values are gathered from the members' own records, and the series may have further members that aren't given here. A pair of members is compared in the methods that have both. The methods disagree on it if two put it in opposite orders, each by more than any stated margin, and it's otherwise too close to tell if one is within that margin. Signs are counted likewise. A percentage is null where the mean size is within the margin. Agreement between methods doesn't show that they're right.", "quantities": [{"quantity": "its energy over the compounds into which it could split, in meV per formula unit", "methods_and_checks": ["DFT in VASP at 0 K, in small ordered cells, from structures that the learned potential PET-MAD proposed. Each functional has its own relaxations, but for HSE06, which is on the r²SCAN+rVV10 structures. For such cells it has no check against measurements. A doped cell is one arrangement in one shape of cell, either of which can decide the sign of a change."], "members": [{"member": "Ba", "note": "As the cell repeats, its added Ba and Zr atoms form an endless network of sites under 4 Å apart.", "r²SCAN+rVV10": 173.5, "PBEsol": 143.9, "LDA": 161.6, "HSE06": 162.4}, {"member": "Ca", "note": "As the cell repeats, its added Ca and Zr atoms form an endless network of sites under 4 Å apart. ", "r²SCAN+rVV10": 157.4, "PBEsol": 140.4, "LDA": 157.6, "HSE06": 144.4}], "agreement": {"margin": 1.5, "all methods": {"on_each_member's_sign": {"agree": 2, "disagree": 0}, "on_each_pair's_order": {"agree": 1, "disagree": 0}}, "PBEsol against r²SCAN+rVV10": {"on_each_member's_sign": {"agree": 2, "disagree": 0}, "on_each_pair's_order": {"agree": 1, "disagree": 0}, "mean_difference": -23.3, "mean_absolute_difference_as_percent_of_the_mean_size": 14.1, "mean_absolute_difference_in_changes_between_members_as_percent_of_their_mean_size": 78.3}, "LDA against r²SCAN+rVV10": {"on_each_member's_sign": {"agree": 2, "disagree": 0}, "on_each_pair's_order": {"agree": 1, "disagree": 0}, "mean_difference": -5.85, "mean_absolute_difference_as_percent_of_the_mean_size": 3.7, "mean_absolute_difference_in_changes_between_members_as_percent_of_their_mean_size": 75.2}, "HSE06 against r²SCAN+rVV10": {"on_each_member's_sign": {"agree": 2, "disagree": 0}, "on_each_pair's_order": {"agree": 1, "disagree": 0}, "mean_difference": -12.0, "mean_absolute_difference_as_percent_of_the_mean_size": 7.3, "mean_absolute_difference_in_changes_between_members_as_percent_of_their_mean_size": 11.8}}}]}